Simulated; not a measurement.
{"series": "Thermal ALD from MoI4 and N2H4", "what_changes": "the film or its face", "about": "These values are gathered from the members' own records, and the series may have further members that aren't given here. A pair of members is compared in the methods that have both. The methods disagree on it if two put it in opposite orders, each by more than any stated margin, and it's otherwise too close to tell if one is within that margin. Signs are counted likewise. A percentage is null where the mean size is within the margin. Agreement between methods doesn't show that they're right.", "quantities": [{"quantity": "the lowest temperature at which the film grows, limited or not, in K", "methods_and_checks": ["Our own mean-field simulations of thermal ALD on one face of the film, every 25 °C from 50 to 650 °C, with rate constants from plane-wave DFT: rev-vdW-DF2's structures and vibrations, and each functional's single points. Doses are 10 Pa of the precursor for 2 s and 100 Pa of each co-reactant for 10 s. optB88-vdW is close kin to rev-vdW-DF2, and RPBE has no dispersion, which can give a molecule a false barrier to landing. The model has only the film's own surface and buries free carbon only where a quantity says so, so it can miss the decomposition that ends a real window. It assumes that by-products never return, so that an uphill cycle can run, that a dose of Si or B limits itself, and that just one layer of a compound film can react in a cycle, and mixes freely. It also assumes that H and a co-reactant's own species don't crowd the precursor's, though in DFT's layers they do. Many windows rest on that, so a note gives rev-vdW-DF2's value with shared crowding where it differs. Each cycle has its own list of steps, whose choice can change a carbon-bearing precursor's growth hundreds of times, and decide whether there is any. A full layer can jam, since a step's products need their whole size in it, which can give a false lack of growth. Growth can be very sensitive to those sizes: making one residue 7% smaller cut one cycle's a hundredfold, and giving fragments that differ only in H their own sizes, in place of one, moved some onsets by over 200 K, in several functionals alike. Growth counts as the film's where it's near its composition, the precursor doesn't go on depositing with its residues, and no one foreign solid stays favoured, with over one atom a nm² of its foreign elements on the face, through all the doses (in unlimited growth, the precursor's) of the last cycle, or of most of the last ones where they swing. One usually is after some dose, so a real film may be impure. Growth doesn't count as self-limited where a longer dose of the precursor, or of a co-reactant with Al or Zn, was found to raise the deposit steeply, to several layers. All four functionals put every checked deposition from a halide, a carbonyl or RuO4 too far uphill, by about half of its enthalpy's mean size, so a lack of growth, or etching, may be false even where they agree. This model missed our pass mark against published processes (70% of each outcome right, and temperatures within 50 K, better than guessing their median and 75% in order). So did an earlier version, whose cases guided its changes. It ran at its own doses, on flat faces, and is fitted to no case, but wasn't built blind to any. Growth counted, self-limited or not, at any temperature that the paper tried, unless one foreign solid stayed favoured. The figures are rev-vdW-DF2's. Its new cases are too few for a pass. Of 6 processes that grew the metal, it grew it in 3, but all of those are just old cases with one more dose. In 6 that grew an oxide or a nitride, it grew no metal, but nothing else either. For 7 precursors, its temperatures of decomposition were a mean 219 K from the published ones (42% of the absolute temperature; +162 K with its sign), or 120 K (23%; +40 K) if their carbon can become graphite, against 85 K for guessing their median. Many of the published ones are only upper bounds, and one is disputed. On the old cases, which are no test of the changes, it grew the metal in 19 of the 24 that did (RPBE in 4, and rev-vdW-DF2 in 2 if every adsorbate crowds every other), and wrongly in 3 of the 11 that didn't. It was off by 78 K (16%; +58 K) in 18 lowest reported temperatures of growth, against 47 K for guessing, and by 267 K (50%; +255 K) in 8 of decomposition, or 126 K (24%; +37 K) with graphite, against 86 K. Temperatures outside 50 to 650 °C count as those ends, and without graphite 9 of the 15 precursors didn't decompose below 650 °C. Most of the processes that grew the metal burn the ligands of Ru, Rh or Ir, and none confirms the model's growth from a chloride, or of a silicide or an aluminide. The model also missed our pass mark on published processes for Co, Cu, Ni, Pt, W and four nitrides, with no silicide or aluminide among them. They were listed beforehand, but the model was then changed after runs on closely related cycles, and a few weren't calculated. In rev-vdW-DF2 it grew the metal in 13 of 15 that did (7 if every adsorbate crowds every other, and 4 in RPBE), though two of those were only a Cu precursor's own decomposition. The count stayed at 13 until more of nitrogen's steps were added, which made it 14, but that came after these results had been seen, so the gain is no test. It grew the metal in just 2 of 12 more that had been set aside as poorer tests. It grew a conducting nitride in 2 of 10 that did, and only from 450 °C. Of 28 that gave an oxide, another nitride or nothing, it wrongly grew the conductor in 11 (4 with that crowding), and nothing in 14. With O₂ or O₃ as the only co-reactant, all 12 processes of Co, Cu, Ni and W really gave oxides, but it gave the metal in 7. It was off by a mean 122 K (23% of the absolute temperature; +89 K with its sign) in 11 lowest reported temperatures of growth, most of all on the nitrides, against 79 K for guessing their median. In 11 temperatures of decomposition, many only bounds and none on Cu or Ni, it was off by 264 K (51%; +264 K), or 135 K (26%; +84 K) with graphite, against 66 K. Those figures count as 650 °C the 2 that didn't grow below that, and the 7 that didn't decompose (1 with graphite)."], "members": [{"member": "Mo(110)", "note": "With shared crowding, 823 K. The cycles already deposit from 523 K in rev-vdW-DF2 (solid MoN), 623 K in r²SCAN+rVV10 (solid MoN), 548 K in optB88-vdW (solid MoN) and 448 K in RPBE (solid MoN), and only the favouring of that solid keeps this from counting. How much of it would form wasn't calculated. MoI3 leaves as fast as its vapour pressure in the model allows at 400 to 425 °C in rev-vdW-DF2; 425 to 525 °C in r²SCAN+rVV10; 425 to 450 °C in optB88-vdW. That rate is an upper bound, and the pressure can be several powers of ten off, so any etching, onset or end of growth there is unsure. In rev-vdW-DF2 MoI4's dose is over 10,000 times its vapour pressure at 50 to 75 °C, so it would probably just condense there. The model doesn't let it, so any growth there may be false. Near or below the simulated amounts of NH* and N*, DFT's layers rebuild the face or react, so their saturation is unsure, and a real face may go on reacting.", "rev-vdW-DF2": 748.0, "r²SCAN+rVV10": 773.0, "optB88-vdW": 748.0, "RPBE": 473.0}, {"member": "β-Mo₂N(001)", "note": "None up to 923 K in rev-vdW-DF2, r²SCAN+rVV10 and optB88-vdW. On a nitride the model has only some of the states through which a real cycle may run, and the metal has to lose its halogens and organic ligands before it joins the film. That can decide the outcome, so a lack of growth may be false. In rev-vdW-DF2 a deposit of another composition grows at 250 to 650 °C, which doesn't count as the film. At 250 °C the solids gain 1.0 N for each Mo. Any metal from the precursor by itself grows at this compound face's rates, though it would soon cover the face, so such growth may be false. MoI3 leaves as fast as its vapour pressure in the model allows at 400 to 450 °C in rev-vdW-DF2; 425 to 550 °C in r²SCAN+rVV10; 425 to 475 °C in optB88-vdW. That rate is an upper bound, and the pressure can be several powers of ten off, so any etching, onset or end of growth there is unsure. In rev-vdW-DF2 MoI4's dose is over 10,000 times its vapour pressure at 50 to 75 °C, so it would probably just condense there. The model doesn't let it, so any growth there may be false. In rev-vdW-DF2 at 375 to 400 °C a dose converts or removes nearly all of the main solid in the one layer within reach, so with a deeper reach it might go on. Near or below the simulated amounts of N*, DFT's layers rebuild the face or react, so their saturation is unsure, and a real face may go on reacting.", "RPBE": 798.0}]}, {"quantity": "the lowest temperature at which the precursor by itself goes on depositing its metal, or a carbide, nitride, oxide or phosphide of it, in K", "methods_and_checks": ["Our own mean-field simulations of thermal ALD on one face of the film, every 25 °C from 50 to 650 °C, with rate constants from plane-wave DFT: rev-vdW-DF2's structures and vibrations, and each functional's single points. Doses are 10 Pa of the precursor for 2 s and 100 Pa of each co-reactant for 10 s. optB88-vdW is close kin to rev-vdW-DF2, and RPBE has no dispersion, which can give a molecule a false barrier to landing. The model has only the film's own surface and buries free carbon only where a quantity says so, so it can miss the decomposition that ends a real window. It assumes that by-products never return, so that an uphill cycle can run, that a dose of Si or B limits itself, and that just one layer of a compound film can react in a cycle, and mixes freely. It also assumes that H and a co-reactant's own species don't crowd the precursor's, though in DFT's layers they do. Many windows rest on that, so a note gives rev-vdW-DF2's value with shared crowding where it differs. Each cycle has its own list of steps, whose choice can change a carbon-bearing precursor's growth hundreds of times, and decide whether there is any. A full layer can jam, since a step's products need their whole size in it, which can give a false lack of growth. Growth can be very sensitive to those sizes: making one residue 7% smaller cut one cycle's a hundredfold, and giving fragments that differ only in H their own sizes, in place of one, moved some onsets by over 200 K, in several functionals alike. Growth counts as the film's where it's near its composition, the precursor doesn't go on depositing with its residues, and no one foreign solid stays favoured, with over one atom a nm² of its foreign elements on the face, through all the doses (in unlimited growth, the precursor's) of the last cycle, or of most of the last ones where they swing. One usually is after some dose, so a real film may be impure. Growth doesn't count as self-limited where a longer dose of the precursor, or of a co-reactant with Al or Zn, was found to raise the deposit steeply, to several layers. All four functionals put every checked deposition from a halide, a carbonyl or RuO4 too far uphill, by about half of its enthalpy's mean size, so a lack of growth, or etching, may be false even where they agree. This model missed our pass mark against published processes (70% of each outcome right, and temperatures within 50 K, better than guessing their median and 75% in order). So did an earlier version, whose cases guided its changes. It ran at its own doses, on flat faces, and is fitted to no case, but wasn't built blind to any. Growth counted, self-limited or not, at any temperature that the paper tried, unless one foreign solid stayed favoured. The figures are rev-vdW-DF2's. Its new cases are too few for a pass. Of 6 processes that grew the metal, it grew it in 3, but all of those are just old cases with one more dose. In 6 that grew an oxide or a nitride, it grew no metal, but nothing else either. For 7 precursors, its temperatures of decomposition were a mean 219 K from the published ones (42% of the absolute temperature; +162 K with its sign), or 120 K (23%; +40 K) if their carbon can become graphite, against 85 K for guessing their median. Many of the published ones are only upper bounds, and one is disputed. On the old cases, which are no test of the changes, it grew the metal in 19 of the 24 that did (RPBE in 4, and rev-vdW-DF2 in 2 if every adsorbate crowds every other), and wrongly in 3 of the 11 that didn't. It was off by 78 K (16%; +58 K) in 18 lowest reported temperatures of growth, against 47 K for guessing, and by 267 K (50%; +255 K) in 8 of decomposition, or 126 K (24%; +37 K) with graphite, against 86 K. Temperatures outside 50 to 650 °C count as those ends, and without graphite 9 of the 15 precursors didn't decompose below 650 °C. Most of the processes that grew the metal burn the ligands of Ru, Rh or Ir, and none confirms the model's growth from a chloride, or of a silicide or an aluminide. The model also missed our pass mark on published processes for Co, Cu, Ni, Pt, W and four nitrides, with no silicide or aluminide among them. They were listed beforehand, but the model was then changed after runs on closely related cycles, and a few weren't calculated. In rev-vdW-DF2 it grew the metal in 13 of 15 that did (7 if every adsorbate crowds every other, and 4 in RPBE), though two of those were only a Cu precursor's own decomposition. The count stayed at 13 until more of nitrogen's steps were added, which made it 14, but that came after these results had been seen, so the gain is no test. It grew the metal in just 2 of 12 more that had been set aside as poorer tests. It grew a conducting nitride in 2 of 10 that did, and only from 450 °C. Of 28 that gave an oxide, another nitride or nothing, it wrongly grew the conductor in 11 (4 with that crowding), and nothing in 14. With O₂ or O₃ as the only co-reactant, all 12 processes of Co, Cu, Ni and W really gave oxides, but it gave the metal in 7. It was off by a mean 122 K (23% of the absolute temperature; +89 K with its sign) in 11 lowest reported temperatures of growth, most of all on the nitrides, against 79 K for guessing their median. In 11 temperatures of decomposition, many only bounds and none on Cu or Ni, it was off by 264 K (51%; +264 K), or 135 K (26%; +84 K) with graphite, against 66 K. Those figures count as 650 °C the 2 that didn't grow below that, and the 7 that didn't decompose (1 with graphite)."], "members": [{"member": "Mo(110)", "note": "MoI3 leaves as fast as its vapour pressure in the model allows at 400 to 425 °C in rev-vdW-DF2; 425 to 525 °C in r²SCAN+rVV10; 425 to 450 °C in optB88-vdW. That rate is an upper bound, and the pressure can be several powers of ten off, so any etching, onset or end of growth there is unsure. In rev-vdW-DF2 MoI4's dose is over 10,000 times its vapour pressure at 50 to 75 °C, so it would probably just condense there. The model doesn't let it, so any growth there may be false.", "rev-vdW-DF2": 523.0, "r²SCAN+rVV10": 623.0, "optB88-vdW": 548.0, "RPBE": 448.0}, {"member": "β-Mo₂N(001)", "note": "On a nitride the model has only some of the states through which a real cycle may run, and the metal has to lose its halogens and organic ligands before it joins the film. That can decide the outcome, so a lack of growth may be false. Any metal from the precursor by itself grows at this compound face's rates, though it would soon cover the face, so such growth may be false. MoI3 leaves as fast as its vapour pressure in the model allows at 400 to 450 °C in rev-vdW-DF2; 425 to 550 °C in r²SCAN+rVV10; 425 to 475 °C in optB88-vdW. That rate is an upper bound, and the pressure can be several powers of ten off, so any etching, onset or end of growth there is unsure. In rev-vdW-DF2 MoI4's dose is over 10,000 times its vapour pressure at 50 to 75 °C, so it would probably just condense there. The model doesn't let it, so any growth there may be false.", "rev-vdW-DF2": 573.0, "r²SCAN+rVV10": 673.0, "optB88-vdW": 598.0, "RPBE": 598.0}], "agreement": {"margin": 25.0, "all methods but RPBE": {"on_each_member's_sign": {"agree": 2, "disagree": 0}, "on_each_pair's_order": {"agree": 1, "disagree": 0}}, "all methods": {"on_each_member's_sign": {"agree": 2, "disagree": 0}, "on_each_pair's_order": {"agree": 1, "disagree": 0}}, "r²SCAN+rVV10 against rev-vdW-DF2": {"on_each_member's_sign": {"agree": 2, "disagree": 0}, "on_each_pair's_order": {"agree": 1, "disagree": 0}, "mean_difference": 100.0, "mean_absolute_difference_as_percent_of_the_mean_size": 18.2, "mean_absolute_difference_in_changes_between_members_as_percent_of_their_mean_size": 0.0}, "optB88-vdW against rev-vdW-DF2": {"on_each_member's_sign": {"agree": 2, "disagree": 0}, "on_each_pair's_order": {"agree": 1, "disagree": 0}, "mean_difference": 25.0, "mean_absolute_difference_as_percent_of_the_mean_size": 4.6, "mean_absolute_difference_in_changes_between_members_as_percent_of_their_mean_size": 0.0}, "RPBE against rev-vdW-DF2": {"on_each_member's_sign": {"agree": 2, "disagree": 0}, "on_each_pair's_order": {"agree": 1, "disagree": 0}, "mean_difference": -25.0, "mean_absolute_difference_as_percent_of_the_mean_size": 9.1, "mean_absolute_difference_in_changes_between_members_as_percent_of_their_mean_size": 200.0}}}, {"quantity": "the width of the film's window of self-limited growth up to 400 °C, in K (25 for each temperature in it)", "methods_and_checks": ["Our own mean-field simulations of thermal ALD on one face of the film, every 25 °C from 50 to 650 °C, with rate constants from plane-wave DFT: rev-vdW-DF2's structures and vibrations, and each functional's single points. Doses are 10 Pa of the precursor for 2 s and 100 Pa of each co-reactant for 10 s. optB88-vdW is close kin to rev-vdW-DF2, and RPBE has no dispersion, which can give a molecule a false barrier to landing. The model has only the film's own surface and buries free carbon only where a quantity says so, so it can miss the decomposition that ends a real window. It assumes that by-products never return, so that an uphill cycle can run, that a dose of Si or B limits itself, and that just one layer of a compound film can react in a cycle, and mixes freely. It also assumes that H and a co-reactant's own species don't crowd the precursor's, though in DFT's layers they do. Many windows rest on that, so a note gives rev-vdW-DF2's value with shared crowding where it differs. Each cycle has its own list of steps, whose choice can change a carbon-bearing precursor's growth hundreds of times, and decide whether there is any. A full layer can jam, since a step's products need their whole size in it, which can give a false lack of growth. Growth can be very sensitive to those sizes: making one residue 7% smaller cut one cycle's a hundredfold, and giving fragments that differ only in H their own sizes, in place of one, moved some onsets by over 200 K, in several functionals alike. Growth counts as the film's where it's near its composition, the precursor doesn't go on depositing with its residues, and no one foreign solid stays favoured, with over one atom a nm² of its foreign elements on the face, through all the doses (in unlimited growth, the precursor's) of the last cycle, or of most of the last ones where they swing. One usually is after some dose, so a real film may be impure. Growth doesn't count as self-limited where a longer dose of the precursor, or of a co-reactant with Al or Zn, was found to raise the deposit steeply, to several layers. All four functionals put every checked deposition from a halide, a carbonyl or RuO4 too far uphill, by about half of its enthalpy's mean size, so a lack of growth, or etching, may be false even where they agree. This model missed our pass mark against published processes (70% of each outcome right, and temperatures within 50 K, better than guessing their median and 75% in order). So did an earlier version, whose cases guided its changes. It ran at its own doses, on flat faces, and is fitted to no case, but wasn't built blind to any. Growth counted, self-limited or not, at any temperature that the paper tried, unless one foreign solid stayed favoured. The figures are rev-vdW-DF2's. Its new cases are too few for a pass. Of 6 processes that grew the metal, it grew it in 3, but all of those are just old cases with one more dose. In 6 that grew an oxide or a nitride, it grew no metal, but nothing else either. For 7 precursors, its temperatures of decomposition were a mean 219 K from the published ones (42% of the absolute temperature; +162 K with its sign), or 120 K (23%; +40 K) if their carbon can become graphite, against 85 K for guessing their median. Many of the published ones are only upper bounds, and one is disputed. On the old cases, which are no test of the changes, it grew the metal in 19 of the 24 that did (RPBE in 4, and rev-vdW-DF2 in 2 if every adsorbate crowds every other), and wrongly in 3 of the 11 that didn't. It was off by 78 K (16%; +58 K) in 18 lowest reported temperatures of growth, against 47 K for guessing, and by 267 K (50%; +255 K) in 8 of decomposition, or 126 K (24%; +37 K) with graphite, against 86 K. Temperatures outside 50 to 650 °C count as those ends, and without graphite 9 of the 15 precursors didn't decompose below 650 °C. Most of the processes that grew the metal burn the ligands of Ru, Rh or Ir, and none confirms the model's growth from a chloride, or of a silicide or an aluminide. The model also missed our pass mark on published processes for Co, Cu, Ni, Pt, W and four nitrides, with no silicide or aluminide among them. They were listed beforehand, but the model was then changed after runs on closely related cycles, and a few weren't calculated. In rev-vdW-DF2 it grew the metal in 13 of 15 that did (7 if every adsorbate crowds every other, and 4 in RPBE), though two of those were only a Cu precursor's own decomposition. The count stayed at 13 until more of nitrogen's steps were added, which made it 14, but that came after these results had been seen, so the gain is no test. It grew the metal in just 2 of 12 more that had been set aside as poorer tests. It grew a conducting nitride in 2 of 10 that did, and only from 450 °C. Of 28 that gave an oxide, another nitride or nothing, it wrongly grew the conductor in 11 (4 with that crowding), and nothing in 14. With O₂ or O₃ as the only co-reactant, all 12 processes of Co, Cu, Ni and W really gave oxides, but it gave the metal in 7. It was off by a mean 122 K (23% of the absolute temperature; +89 K with its sign) in 11 lowest reported temperatures of growth, most of all on the nitrides, against 79 K for guessing their median. In 11 temperatures of decomposition, many only bounds and none on Cu or Ni, it was off by 264 K (51%; +264 K), or 135 K (26%; +84 K) with graphite, against 66 K. Those figures count as 650 °C the 2 that didn't grow below that, and the 7 that didn't decompose (1 with graphite)."], "members": [{"member": "Mo(110)", "note": "MoI3 leaves as fast as its vapour pressure in the model allows at 400 to 425 °C in rev-vdW-DF2; 425 to 525 °C in r²SCAN+rVV10; 425 to 450 °C in optB88-vdW. That rate is an upper bound, and the pressure can be several powers of ten off, so any etching, onset or end of growth there is unsure. In rev-vdW-DF2 MoI4's dose is over 10,000 times its vapour pressure at 50 to 75 °C, so it would probably just condense there. The model doesn't let it, so any growth there may be false. Near or below the simulated amounts of NH* and N*, DFT's layers rebuild the face or react, so their saturation is unsure, and a real face may go on reacting.", "rev-vdW-DF2": 0.0, "r²SCAN+rVV10": 0.0, "optB88-vdW": 0.0, "RPBE": 0.0}, {"member": "β-Mo₂N(001)", "note": "On a nitride the model has only some of the states through which a real cycle may run, and the metal has to lose its halogens and organic ligands before it joins the film. That can decide the outcome, so a lack of growth may be false. In rev-vdW-DF2 a deposit of another composition grows at 250 to 650 °C, which doesn't count as the film. At 250 °C the solids gain 1.0 N for each Mo. Any metal from the precursor by itself grows at this compound face's rates, though it would soon cover the face, so such growth may be false. MoI3 leaves as fast as its vapour pressure in the model allows at 400 to 450 °C in rev-vdW-DF2; 425 to 550 °C in r²SCAN+rVV10; 425 to 475 °C in optB88-vdW. That rate is an upper bound, and the pressure can be several powers of ten off, so any etching, onset or end of growth there is unsure. In rev-vdW-DF2 MoI4's dose is over 10,000 times its vapour pressure at 50 to 75 °C, so it would probably just condense there. The model doesn't let it, so any growth there may be false. In rev-vdW-DF2 at 375 to 400 °C a dose converts or removes nearly all of the main solid in the one layer within reach, so with a deeper reach it might go on. Near or below the simulated amounts of N*, DFT's layers rebuild the face or react, so their saturation is unsure, and a real face may go on reacting.", "rev-vdW-DF2": 0.0, "r²SCAN+rVV10": 0.0, "optB88-vdW": 0.0, "RPBE": 0.0}], "agreement": {"margin": 25.0, "all methods but RPBE": {"on_each_member's_sign": {"agree": 0, "disagree": 0, "too_close_to_tell": 2}, "on_each_pair's_order": {"agree": 0, "disagree": 0, "too_close_to_tell": 1}}, "all methods": {"on_each_member's_sign": {"agree": 0, "disagree": 0, "too_close_to_tell": 2}, "on_each_pair's_order": {"agree": 0, "disagree": 0, "too_close_to_tell": 1}}, "r²SCAN+rVV10 against rev-vdW-DF2": {"on_each_member's_sign": {"agree": 0, "disagree": 0, "too_close_to_tell": 2}, "on_each_pair's_order": {"agree": 0, "disagree": 0, "too_close_to_tell": 1}, "mean_difference": 0.0, "mean_absolute_difference_as_percent_of_the_mean_size": null, "mean_absolute_difference_in_changes_between_members_as_percent_of_their_mean_size": null}, "optB88-vdW against rev-vdW-DF2": {"on_each_member's_sign": {"agree": 0, "disagree": 0, "too_close_to_tell": 2}, "on_each_pair's_order": {"agree": 0, "disagree": 0, "too_close_to_tell": 1}, "mean_difference": 0.0, "mean_absolute_difference_as_percent_of_the_mean_size": null, "mean_absolute_difference_in_changes_between_members_as_percent_of_their_mean_size": null}, "RPBE against rev-vdW-DF2": {"on_each_member's_sign": {"agree": 0, "disagree": 0, "too_close_to_tell": 2}, "on_each_pair's_order": {"agree": 0, "disagree": 0, "too_close_to_tell": 1}, "mean_difference": 0.0, "mean_absolute_difference_as_percent_of_the_mean_size": null, "mean_absolute_difference_in_changes_between_members_as_percent_of_their_mean_size": null}}}]}